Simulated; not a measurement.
{"reaction": "RuCl2(CO)3 + SiCl2 → Ru(SiCl3)Cl(CO)3", "what": "Insertion in the gas: SiCl2 inserts into the Ru–Cl bond.", "about": "One reaction of two uncharged molecules in the gas. The first is a precursor for atomic layer or chemical vapour deposition, a fragment of one or the product of its earlier exchanges, and the other a co-reactant, etchant, by-product or radical that it may meet. Such reactions run where doses overlap, and are only analogues of those on a surface. The reaction was listed by rule, so the same pair may react faster in another way, and its molecules may never have been made. Each is taken as a monomer, though some, such as BH3 and many of Al's, dimerise. Formulas show which atoms are joined, and no multiple bonds.", "method": {"program": "PySCF 2.15.1, in Gaussian basis sets with density fitting. Elements beyond Kr have scalar-relativistic core potentials, and lighter ones no relativity.", "search": "The learned potential OrbMol-v2 searched each molecule's shapes, conformers and spins. It sought the path from random guesses with the bonds half made, and by drawing the free molecules together, and followed each saddle down on both sides. Isomers of one complex are taken to interconvert freely.", "structures": "The lowest few forms of each molecule and the lowest path's saddles were relaxed in ωB97X-D3(BJ), in def2-TZVP with def2-SVP on C and H. So were that path's intermediates, and the reactants' complex and the deepest one where the potential binds them by over 34 kJ/mol, in one whole spin. That functional also gave the harmonic vibrations (by finite differences), the dipoles, the Mayer bond orders and the Hirshfeld charges, whose free atoms are spherical, spin-restricted Hartree–Fock ones. A structure that is marked as repeated is ωB97X-V's instead, as are its vibrations.", "energies": "Single points on those structures in def2-TZVPD, with no counterpoise correction. ωB97M-V is the main method, and each molecule has the spin that is lowest in it. Open shells are unrestricted, and so is a singlet saddle, pair's complex or molecule with a partly filled d shell, where ωB97X-D3(BJ) finds that lower. Those states were tested for stability only in that functional, from which the others start. The d⁰ molecules of Cr, Ru and Os were tested too, unless a doubt says otherwise, but are taken as open shells only where all four functionals prefer that by 8 kJ/mol or more, since exact exchange favours it. Other singlet molecules are restricted and untested. r²SCAN has no exact exchange, and usually puts barriers too low. Spin–orbit coupling is left out, but for the levels of free O, OH and halogen atoms, which are from separate first-order PBE0 runs in our DFT code.", "CCSD(T)": "On restricted Hartree–Fock orbitals with a frozen core, in def2-TZVPP, plus MP2's change on going to def2-QZVPP. It isn't extrapolated to a complete basis. Transition metals' outer s and p shells, and the d shells of Ga to Br and In to I, are correlated in these valence bases with no counterpoise correction, which overbinds their saddles and complexes (by up to 26 kJ/mol, or 39%, in a few tests in MP2).", "thermal_terms": "Ideal gases at 1 bar, of rigid rotors with unscaled harmonic vibrations, each in one conformer. The entropy of modes under about 100 cm⁻¹ is damped by Grimme's formula. All the methods share these terms.", "rates": "Transition-state theory from the free reactants over each saddle, with Eckart's tunnelling. That is in series with their meeting, as hard spheres 5 Å across, and with the products' parting, by detailed balance with such a meeting (or for a single product, with its falling apart at kT/h). They're forward rates, in the limit of high pressure, with any complex in a steady state. An error of 10 kJ/mol changes one eightfold at 300 °C. The shared entropies' error can be tenfold too, and isn't in the spread."}, "known_errors": ["Against measurements on small molecules, ωB97M-V missed three of our five marks. Its reaction enthalpies are off by 7 kJ/mol on average (8%) in 27 cases with no transition metal, which passed, and by 20 (24%) in 14 with one, which missed. Its 16 rates of abstraction are off threefold on average, which passed. Its 12 other rates are off twentyfold, and their changes between like cases by 106%, which missed. The worst are its only two of transition metals: Ti(NMe2)4 with NH3 is ten million times too slow, for no known reason, and Fe(CO)4 with H2, which changes spin, 20,000 times too fast. Its 20 activation energies are off by 7 kJ/mol (42%), which missed. In that order CCSD(T), which lacks that Ti case, is off by 6%, 16%, elevenfold, eightfold and 21%. Four more cases have no calculated rate. Nearly all the rates are of silanes and germanes, and none is of Mo, W, Ru, Rh or Ir, nor of an exchange between centres, a silylation, an addition to an oxo or a transfer of O.", "In 47 random cases with a rate, most of them small, a separate search from other random starts gave one over ten times higher in 1 (2%), by 300,000 times, and over ten times lower in 2.", "DFT refines only the potential's lowest saddle for a stage, unless that fails. "], "molecules": {"RuCl2(CO)3": {"spin": "singlet", "reacting_bonds": ["Ru–Cl 2.31 Å, order 0.95"], "charges_e": ["Ru +0.39"], "dipole_D": 5.61, "symmetry_number": 1}, "SiCl2": {"spin": "singlet", "dipole_D": 0.89, "symmetry_number": 2}, "Ru(SiCl3)Cl(CO)3": {"spin": "singlet", "reacting_bonds": ["Ru–Si 2.28 Å, order 1.09", "Si–Cl 2.05 Å, order 1.18"], "charges_e": ["Ru +0.22", "Si +0.20"], "dipole_D": 2.96, "symmetry_number": 1}}, "the_parted_bond_in_the_product": "Ru–Cl 3.62 Å, order 0.04", "reaction_enthalpy_at_298_K_kJ_mol": {"ωB97M-V": -281.2, "PW6B95-D3(BJ)": -281.6, "PBE0-D3(BJ)": -293.0, "r²SCAN-D4": -285.6, "CCSD(T)": -295.2, "range": "14.0 kJ/mol, 5% of their mean size", "signs": "agree"}, "of_which_zero_point_kJ_mol": 6.3, "reaction_entropy_at_298_K_J_mol_K": -184.9, "ωB97M-V_reaction_free_energy_at_1_bar_kJ_mol": {"100 °C": -211.4, "200 °C": -192.1, "300 °C": -172.8, "400 °C": -153.6}, "paths": [{"whole_spin": "singlet", "tries": 64, "path": "The lowest found. A lower one may exist.", "stages": [{"no_barrier": "On the potential the free reactants can fall together into an intermediate with both the old and the new bonds with no barrier. ωB97X-D3(BJ) single points at 20 places on that approach, from +17 to -222 kJ/mol over those molecules in their lowest spins, show none over 4 kJ/mol, though one between two of them wouldn't show, and that functional and basis tend to bind more than ωB97M-V does."}, {"repeated": "So it was repeated in ωB97X-V, which gave any structure and vibrations here.", "saddle_between": "an intermediate with both the old and the new bonds and the product, by descents in DFT", "imaginary_mode_cm-1": "116i", "enthalpy_over_the_free_reactants_at_298_K_kJ_mol": {"ωB97M-V": -213.8, "PW6B95-D3(BJ)": -214.8, "PBE0-D3(BJ)": -224.8, "r²SCAN-D4": -219.9, "CCSD(T)": -229.0, "range": "15.2 kJ/mol, 7% of their mean size", "signs": "agree"}, "of_which_zero_point_kJ_mol": 2.7, "entropy_at_298_K_J_mol_K": -183.4, "parting": ["Ru–Cl 3.30 Å, order 0.10"], "forming": ["Ru–Si 2.30 Å, order 0.97", "Si–Cl 2.06 Å, order 1.13"], "charge_on_the_first_reactants_atoms_e": -0.01, "structure_Å": "Ru 0.00 0.00 0.00; C -1.88 0.52 1.04; O -2.79 0.77 1.65; C -0.88 -0.70 -1.52; O -1.43 -1.13 -2.43; C 1.14 -1.43 0.04; O 1.84 -2.34 0.11; Cl 0.94 1.00 1.89; Cl 0.73 2.77 -1.64; Cl 1.81 0.06 -3.22; Si 1.60 0.92 -1.37; Cl 3.48 1.16 -0.65"}], "lowest_complexes_found": [{"what": "an intermediate with both the old and the new bonds", "enthalpy_over_the_free_reactants_at_298_K_kJ_mol": {"ωB97M-V": -237.6, "PW6B95-D3(BJ)": -233.7, "PBE0-D3(BJ)": -241.1, "r²SCAN-D4": -237.9, "range": "7.4 kJ/mol, 3% of their mean size", "signs": "agree"}, "entropy_at_298_K_J_mol_K": -183.9, "parting": ["Ru–Cl 2.56 Å, order 0.40"], "forming": ["Ru–Si 2.29 Å, order 0.90", "Si–Cl 2.15 Å, order 0.88"], "charge_on_the_first_reactants_atoms_e": -0.04}, {"what": "the reactants' complex", "enthalpy_over_the_free_reactants_at_298_K_kJ_mol": {"ωB97M-V": -143.6, "PW6B95-D3(BJ)": -136.8, "PBE0-D3(BJ)": -135.4, "r²SCAN-D4": -126.5, "range": "17.1 kJ/mol, 13% of their mean size", "signs": "agree"}, "entropy_at_298_K_J_mol_K": -187.2, "parting": ["Ru–Cl 2.43 Å, order 0.59"], "forming": ["Ru–Si 3.32 Å, order 0.00", "Si–Cl 2.34 Å, order 0.64"], "other_bonds_between_the_two": ["Ru–Cl 2.43 Å, order 0.59"], "charge_on_the_first_reactants_atoms_e": 0.13}]}], "rates": {"°C": [100, 200, 300, 400], "log10_rate_constant_cm3_per_molecule_and_s": {"ωB97M-V": [-9.6, -9.5, -9.5, -9.5], "PW6B95-D3(BJ)": [-9.6, -9.5, -9.5, -9.5], "PBE0-D3(BJ)": [-9.6, -9.5, -9.5, -9.5], "r²SCAN-D4": [-9.6, -9.5, -9.5, -9.5], "CCSD(T)": [-9.6, -9.5, -9.5, -9.5], "range": [0.0, 0.0, 0.0, 0.0]}, "ωB97M-V_log10_chance_per_collision": [0.0, 0.0, 0.0, 0.0], "ωB97M-V_limited_at_300_°C_by": "the reactants' meeting, so this is only a ceiling, and the need to line up can make the real rate far lower", "ωB97M-V_tunnelling_factor_at_the_highest_saddle": [1.0, 1.0, 1.0, 1.0]}, "doubts": ["A single product has to lose its energy in collisions, so at a reactor's low pressure the rate can be far lower, or the product may fall apart in another way.", "Some of these results are doubtful; see the notes after them."], "notes_on_the_results": {"doubts": ["Its highest saddle lies below the free reactants in electronic energy, where transition-state theory overstates the rate."]}, "run_times": ["search over shapes, conformers and spins, with the learned potential OrbMol-v2, 3 runs (3 to 12 atoms): 10 to 54 s each on 4 vCPUs (AMD EPYC, Intel Xeon).", "ωB97X-D3(BJ) relaxations and vibrations, and single points in four functionals, in PySCF (9 atoms): 884 s on 8 vCPUs (AMD EPYC).", "ωB97X-D3(BJ) relaxations and vibrations, and single points in four functionals, in PySCF (3 atoms): 74 s on 4 vCPUs (AMD EPYC).", "ωB97X-D3(BJ) relaxations and vibrations, and single points in four functionals, in PySCF (12 atoms): 1,869 s on 16 vCPUs (AMD EPYC).", "search for a reaction's path, with the learned potential OrbMol-v2 (12 atoms): 238 s on 16 vCPUs (AMD EPYC).", "ωB97X-D3(BJ) single points along a path, in PySCF (12 atoms): 1,017 s on 16 vCPUs (AMD EPYC).", "ωB97X-D3(BJ) saddle search and vibrations, and single points in four functionals, in PySCF (12 atoms): 4,304 s on 16 vCPUs (AMD EPYC).", "ωB97X-V saddle search and vibrations, and single points in four functionals, in PySCF (12 atoms): 4,414 s on 32 vCPUs (Intel Xeon).", "ωB97X-D3(BJ) relaxation of a complex, its vibrations, and single points in four functionals, in PySCF, 2 runs (12 atoms): 1,911 to 1,979 s each on 16 vCPUs (AMD EPYC).", "CCSD(T) in a triple-zeta basis, and MP2 in that and a quadruple-zeta one, in PySCF, 2 runs (12 atoms): 4,848 to 9,878 s each on 32 vCPUs (AMD EPYC).", "CCSD(T) in a triple-zeta basis, and MP2 in that and a quadruple-zeta one, in PySCF (9 atoms): 2,289 s on 16 vCPUs (AMD EPYC).", "CCSD(T) in a triple-zeta basis, and MP2 in that and a quadruple-zeta one, in PySCF (3 atoms): 32 s on 4 vCPUs (AMD EPYC)."]}